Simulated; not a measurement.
{"material": "P-1 In₄Sn₃O₁₂(001) on R-3c Al₂O₃(0001)", "family": "junctions of semiconductors and insulators", "design": {"substrate": "Al2O3", "film": "In4Sn3O12", "fit": 1}, "method": "One abrupt interface between two stoichiometric slabs in vacuum, at 0 K, with the film strained to the substrate. Indices are on the axes of each space group's standard setting. Each crystal was relaxed beforehand in r²SCAN+rVV10 in VASP. The learned potential PET-MAD ranked its faces and endings, and with D3 chose the arrangement, and but for magnetic metals and some other magnets set the film's thinning and inner displacements and each slab's far face, which DFT holds as they are. r²SCAN+rVV10 in our DFT code (PAW, 480 eV, dipole correction) relaxed up to 6 Å on each side of the interface, and the same atoms of each slab alone, for up to three pairs of endings. The values are those of the pair with the highest work of separation less the cost of its two cuts, which is the potential's less what the bare slabs gain in DFT. Band edges are those of the unstrained bulk crystals in HSE06, plus any spin–orbit shift from r²SCAN in VASP, lined up by the atoms' potentials in each slab's middle, and followed to the interface along any field there.", "check_against_measurements": {"summary": "The valence offsets were compared with published measurements on 103 pairs, whatever face was measured, and the conduction offsets on 40, many of them derived from measured gaps. They were 0.91 and 0.93 eV off (root mean square). Half of the valence offsets were within 0.38 eV, but 19 missed by over 1 eV, and the worst by 3.9 eV. Sorted afterwards, those with a face that is said to be made neutral by a partly filled plane, or with a warning of a field, did no better than predicting no change, and those with a gap of over 6 eV were about 1.2 eV off. The work and the dipole are unchecked. About a fifth of the library was added after this comparison: most of its magnets, ordered alloys and semimetals, every crystal of over 24 atoms, and those with Pr, Nd or a noble gas.", "properties": {"valence offset": {"bar": "missed, with a mean error in a change of 0.92 eV, against a bar of 0.35 and 1.76 for predicting no change", "least_change_taken_as_resolved": "0.95 eV"}, "conduction offset": {"bar": "missed, with a mean error in a change of 0.70 eV, against a bar of 0.35 and 1.42 for predicting no change", "least_change_taken_as_resolved": "0.95 eV"}}}, "known_limit": "Our DFT code often warns that a k-mesh, which is shifted off Γ, lacks the crystal's symmetry. For 107 bulk crystals with that warning, the HSE06 gaps were within 0.1 eV of VASP's. Its effect on the slabs is untested.", "warnings": ["Only those faces of In₄Sn₃O₁₂ that have small cells were tried, so it may have one of lower energy.", "In₄Sn₃O₁₂ is an ordered cell, which stands for a crystal whose mixed atoms are usually disordered.", "Nothing tests how far the two crystals would react in time, or whether this interface could be grown. Other faces, endings or oxygen contents can give very different values."], "caution": "Some of these results are doubtful; see the notes after them.", "substrate": {"formula": "Al2O3", "space_group": "R-3c", "lattice_lengths_A": [4.749, 4.749, 12.952], "face": "(0001)", "cells_in_the_ending": 1, "outer_planes_before_relaxing": "Al, O₃ at 0.8 Å, Al at 1.7 Å, Al at 2.2 Å", "on_the_relaxed_bare_face": "each element's outermost atom lies at a depth of 0.0 Å for Al and 0.2 Å for O", "hse06_gap_eV": 8.2, "r2scan_rvv10_gap_without_spin_orbit_coupling_eV": 7.18, "spin_orbit_coupling_included": false, "bare_ionisation_energy_eV": 7.6, "bare_electron_affinity_eV": -0.6}, "film": {"formula": "In4Sn3O12", "space_group": "P-1", "lattice_lengths_A": [6.178, 6.266, 12.492], "face": "(001)", "cells_in_the_ending": 1, "outer_planes_before_relaxing": "SnO₂, InO at 0.6 Å, O at 1.4 Å, InO at 1.9 Å", "on_the_relaxed_bare_face": "each element's outermost atom lies at a depth of 0.0 Å for O, 0.5 Å for Sn and 1.0 Å for In", "note": "The lattice lengths are the unstrained crystal's, and the bare levels the strained film's.", "hse06_gap_eV": 2.78, "r2scan_rvv10_gap_without_spin_orbit_coupling_eV": 1.78, "spin_orbit_coupling_included": true, "bare_ionisation_energy_eV": 8.2, "bare_electron_affinity_eV": 5.42}, "fit": "2 cells of In₄Sn₃O₁₂(001) on 4 of Al₂O₃(0001), with [110] along [10-10], in 78.1 Å² and 312 atoms; the film is strained by +2.3% and −0.1% in the plane and −0.9% along its normal", "values": {"valence_offset_eV": -0.18, "conduction_offset_eV": -5.59, "work_of_separation_J_per_m2": 1.86, "shortest_distance_across_A": 1.77, "interface_dipole_eV": 0.42, "alignment": "staggered (type II), with the lower conduction edge in In₄Sn₃O₁₂ and the higher valence edge in Al₂O₃"}, "standard_errors": {}, "definitions": {"valence_offset_eV": "The film's valence edge less the substrate's.", "conduction_offset_eV": "The film's conduction edge less the substrate's.", "work_of_separation_J_per_m2": "The energy to part the interface into two relaxed slabs, with the film still strained.", "shortest_distance_across_A": "The shortest distance between an atom of the substrate and one of the film.", "interface_dipole_eV": "How far joining raises the film's levels against the substrate's, from where a common vacuum level puts them."}, "search": ["the learned potential PET-MAD, with D3's dispersion, relaxed 96 placings of 3 pairs of endings, and has a work of separation of 1.91 J/m² for this one", "Al₂O₃ ends, before relaxing and in one cell of its face, in Al, O₃ at 0.8 Å, Al at 1.7 Å, Al at 2.2 Å", "In₄Sn₃O₁₂ ends, before relaxing and in one cell of its face, in SnO₂, InO at 0.6 Å, O at 1.4 Å, InO at 1.9 Å"], "other_endings": ["in the same DFT with In₄Sn₃O₁₂ ending in InO, O at 0.5 Å, SnO at 1.3 Å, InO₂ at 1.9 Å (the cut goes through a plane of InO₂, and leaves it partly filled, with InO), which ranks 0.18 J/m² behind: valence offset −1.35 eV, conduction offset −6.76 eV, dipole −0.32 eV and work of separation 1.81 J/m², with a bare ionisation energy of 8.63 eV for In₄Sn₃O₁₂ and O–Al nearest across (its joined cell's furthest atom, of O, moved 1.63 Å; less sure, for a rearranged joined cell and the start of a reaction or of mixing)", "in the same DFT with In₄Sn₃O₁₂ ending in InO₂, SnO at 0.7 Å, O at 1.5 Å, InO at 1.9 Å, which ranks 0.30 J/m² behind: valence offset −0.94 eV, conduction offset −6.36 eV, dipole −0.28 eV and work of separation 1.67 J/m², with a bare ionisation energy of 8.26 eV for In₄Sn₃O₁₂ and O–Al nearest across (its joined cell's furthest atom, of O, moved 1.31 Å; less sure, for a rearranged joined cell and the start of a reaction or of mixing)"], "bonding": "shortest distance across 1.77 Å (O–Al, the film's atom first); contacts within 1.17 times their covalent radii and 0.7 Å of both atoms' shortest: O–Al 6.4 per nm² at 1.77–1.88 Å, Sn–O 3.8 per nm² at 2.03–2.20 Å, In–O 2.6 per nm² at 2.15–2.27 Å", "structure": {"cell_A": [[0.0, 8.226, 0.0], [-9.498, 0.0, 0.0], [0.0, 0.0, 53.76]], "symbols": "Al O O O Al Al O O O Al Al O O O Al Al O O O Al Al O O O Al Al O O O Al Al O O O Al Al O O O Al Al O O O Al Al O O O Al Al O O O Al Al O O O Al Al O O O Al Al O O O Al Al O O O Al Al O O O Al Al O O O Al Al O O O Al Al O O O Al Al O O O Al Al O O O Al Al O O O Al Al O O O Al Al O O O Al Al O O O Al Al O O O Al Al O O O Al Al O O O Al Al O O O Al Al O O O Al Al O O O Al Al O O O Al O O Sn O In O In O O Sn O O In O O Sn In O O O O In Sn O O In O O Sn O O In O In O Sn O O O O Sn O In O In O O Sn O O In O O Sn In O O O O In Sn O O In O O Sn O O In O In O Sn O O O O Sn O In O In O O Sn O O In O O Sn In O O O O In Sn O O In O O Sn O O In O In O Sn O O O O Sn O In O In O O Sn O O In O O Sn In O O O O In Sn O O In O O Sn O O In O In O Sn O O", "substrate_atoms": 160, "positions_from_the_learned_potential_A": [[-4.75, 2.74, 6.75], [-3.95, 1.27, 6.94], [-3.87, 4.17, 6.94], [-1.68, 2.78, 6.94], [-2.37, 1.37, 7.83], [-7.12, 4.11, 8.09], [-3.11, 0.09, 9.09], [-0.9, 1.37, 9.09], [-3.11, 2.65, 9.09], [-4.75, 2.74, 9.97], [-2.37, 1.37, 10.42], [-4.02, 4.0, 11.27], [-6.2, 2.74, 11.27], [-4.02, 1.48, 11.27], [-2.37, 4.11, 12.11], [-4.75, 2.74, 12.59], [-3.1, 2.85, 13.43], [-5.67, 4.11, 13.43], [-0.73, 1.26, 13.43], [-2.37, 1.37, 14.27], [-4.75, 0.0, 14.75], [-1.65, 2.63, 15.59], [-3.83, 1.37, 15.59], [-1.65, 0.11, 15.59], [-4.75, 2.74, 16.42], [-2.37, 1.37, 16.91], [-5.48, 1.48, 17.74], [-3.29, 2.74, 17.74], [-5.48, 4.0, 17.74], [-2.38, 4.1, 18.6], [-4.76, 2.75, 19.09], [-3.98, 1.26, 19.86], [-3.84, 4.14, 19.94], [-1.69, 2.87, 19.9], [-2.39, 1.32, 20.77], [-4.73, 8.2, 21.17], [-3.16, 0.08, 22.06], [-0.96, 1.37, 21.84], [-3.11, 2.7, 22.22], [-4.93, 2.8, 22.75], [-7.12, 6.86, 6.75], [-6.32, 5.38, 6.94], [-6.25, 0.06, 6.94], [-4.05, 6.89, 6.94], [-4.75, 5.48, 7.83], [-9.5, 8.23, 8.09], [-5.49, 4.2, 9.09], [-3.27, 5.48, 9.09], [-5.49, 6.76, 9.09], [-7.12, 6.85, 9.97], [-4.75, 5.48, 10.42], [-6.4, 8.11, 11.27], [-8.58, 6.85, 11.27], [-6.4, 5.6, 11.27], [-4.75, 8.23, 12.11], [-7.12, 6.85, 12.59], [-5.48, 6.97, 13.43], [-8.04, 8.23, 13.43], [-3.1, 5.37, 13.43], [-4.75, 5.48, 14.27], [-7.12, 4.11, 14.75], [-4.02, 6.74, 15.59], [-6.2, 5.48, 15.59], [-4.02, 4.22, 15.59], [-7.12, 6.85, 16.42], [-4.75, 5.48, 16.91], [-7.85, 5.6, 17.74], [-5.67, 6.85, 17.74], [-7.85, 8.11, 17.74], [-4.75, 0.0, 18.59], [-7.11, 6.87, 19.07], [-6.45, 5.39, 19.91], [-6.22, 0.01, 19.89], [-4.01, 6.92, 19.91], [-4.84, 5.48, 20.89], [-7.21, 4.08, 21.27], [-5.57, 4.17, 21.89], [-3.21, 5.47, 22.24], [-5.48, 6.81, 22.0], [-7.01, 6.84, 22.78], [-9.5, 2.74, 6.75], [-8.69, 1.27, 6.94], [-8.62, 4.17, 6.94], [-6.43, 2.78, 6.94], [-7.12, 1.37, 7.83], [-2.37, 4.11, 8.09], [-7.86, 0.09, 9.09], [-5.65, 1.37, 9.09], [-7.86, 2.65, 9.09], [-9.5, 2.74, 9.97], [-7.12, 1.37, 10.42], [-8.77, 4.0, 11.27], [-1.45, 2.74, 11.27], [-8.77, 1.48, 11.27], [-7.12, 4.11, 12.11], [-9.5, 2.74, 12.59], [-7.85, 2.85, 13.43], [-0.92, 4.11, 13.43], [-5.48, 1.26, 13.43], [-7.12, 1.37, 14.27], [-9.5, 0.0, 14.75], [-6.4, 2.63, 15.59], [-8.58, 1.37, 15.59], [-6.4, 0.11, 15.59], [-0.0, 2.74, 16.42], [-7.12, 1.37, 16.91], [-0.73, 1.48, 17.74], [-8.04, 2.74, 17.74], [-0.73, 4.0, 17.74], [-7.12, 4.12, 18.61], [-0.0, 2.74, 19.12], [-8.71, 1.25, 19.91], [-8.63, 4.13, 19.99], [-6.44, 2.85, 19.86], [-7.05, 1.41, 20.86], [-9.46, 0.08, 21.17], [-7.94, 0.1, 22.3], [-5.53, 1.37, 21.9], [-7.81, 2.62, 22.13], [-1.48, 2.47, 23.11], [-2.37, 6.86, 6.75], [-1.57, 5.38, 6.94], [-1.5, 0.06, 6.94], [-8.8, 6.89, 6.94], [-9.5, 5.48, 7.83], [-4.75, 8.23, 8.09], [-0.74, 4.2, 9.09], [-8.02, 5.48, 9.09], [-0.74, 6.76, 9.09], [-2.37, 6.85, 9.97], [-0.0, 5.48, 10.42], [-1.65, 8.11, 11.27], [-3.83, 6.85, 11.27], [-1.65, 5.6, 11.27], [-0.0, 8.23, 12.11], [-2.37, 6.85, 12.59], [-0.73, 6.97, 13.43], [-3.29, 8.23, 13.43], [-7.85, 5.37, 13.43], [-0.0, 5.48, 14.27], [-2.37, 4.11, 14.75], [-8.77, 6.74, 15.59], [-1.45, 5.48, 15.59], [-8.77, 4.22, 15.59], [-2.37, 6.85, 16.42], [-9.5, 5.48, 16.91], [-3.1, 5.6, 17.74], [-0.92, 6.85, 17.74], [-3.1, 8.11, 17.74], [-9.49, 8.22, 18.59], [-2.38, 6.84, 19.06], [-1.64, 5.38, 19.96], [-1.46, 8.22, 19.83], [-8.72, 6.97, 19.92], [-9.49, 5.52, 20.85], [-2.4, 4.13, 21.21], [-0.86, 4.09, 22.27], [-8.02, 5.42, 22.32], [-0.63, 6.83, 21.9], [-2.21, 6.94, 22.51], [-8.48, 7.51, 46.86], [-0.18, 4.7, 47.01], [-6.69, 0.06, 46.46], [-7.87, 1.84, 46.29], [-0.19, 0.77, 45.96], [-1.72, 2.13, 45.68], [-8.78, 5.79, 45.45], [-0.82, 7.32, 44.89], [-6.39, 0.55, 44.5], [-2.6, 6.49, 44.38], [-3.65, 8.2, 44.15], [-9.14, 1.36, 43.82], [-1.28, 2.82, 43.56], [-8.18, 6.68, 43.39], [-1.87, 6.85, 42.49], [-0.05, 7.93, 42.53], [-3.46, 0.64, 42.08], [-1.42, 1.22, 41.87], [-5.44, 7.98, 41.87], [-9.27, 6.41, 40.98], [-8.53, 0.82, 40.98], [-6.51, 1.39, 40.8], [-0.4, 2.32, 40.31], [-3.39, 7.62, 40.28], [-6.57, 7.67, 39.52], [-8.79, 7.39, 39.21], [-0.86, 0.74, 39.01], [-1.49, 6.26, 38.77], [-2.59, 7.97, 38.4], [-8.33, 5.63, 37.97], [-9.12, 2.96, 37.91], [-5.96, 0.33, 37.63], [-8.17, 8.22, 37.33], [-0.09, 1.37, 36.58], [-1.83, 0.05, 36.49], [-8.2, 6.46, 36.06], [-0.66, 5.63, 35.96], [-1.5, 2.91, 35.9], [-8.41, 2.4, 34.98], [-9.25, 7.89, 34.92], [-1.71, 7.07, 34.82], [-3.32, 1.13, 34.39], [-0.32, 3.94, 34.3], [-6.49, 1.2, 33.54], [-8.7, 0.86, 33.25], [-0.79, 2.33, 32.98], [-1.58, 7.9, 32.9], [-2.57, 1.45, 32.48], [-8.41, 7.27, 32.11], [-4.3, 0.44, 31.88], [-1.12, 6.13, 31.66], [-8.09, 1.75, 31.36], [-1.76, 1.8, 30.6], [-0.01, 2.98, 30.57], [-8.15, 8.03, 30.08], [-6.12, 0.37, 29.9], [-0.64, 7.12, 29.9], [-9.18, 1.44, 28.99], [-3.72, 8.14, 28.96], [-1.68, 0.54, 28.87], [-0.38, 5.54, 28.39], [-8.19, 6.76, 28.22], [-1.66, 6.85, 27.43], [-8.75, 2.39, 27.15], [-5.63, 8.0, 27.07], [-1.38, 1.27, 26.83], [-7.33, 6.98, 26.4], [-8.22, 0.62, 25.89], [-8.99, 6.21, 25.58], [-0.85, 7.86, 25.6], [-3.75, 7.03, 25.24], [-9.41, 4.86, 24.07], [-6.59, 7.14, 24.47], [-8.08, 1.59, 23.88], [-0.58, 1.32, 24.21], [-1.63, 6.4, 24.14], [-3.73, 3.39, 46.86], [-4.93, 0.59, 47.01], [-1.94, 4.17, 46.46], [-3.12, 5.95, 46.29], [-4.94, 4.88, 45.96], [-6.47, 6.25, 45.68], [-4.04, 1.68, 45.45], [-5.57, 3.2, 44.89], [-1.64, 4.67, 44.5], [-7.35, 2.38, 44.38], [-8.4, 4.09, 44.15], [-4.39, 5.47, 43.82], [-6.03, 6.93, 43.56], [-3.43, 2.56, 43.39], [-6.62, 2.74, 42.49], [-4.8, 3.82, 42.53], [-8.21, 4.75, 42.08], [-6.17, 5.34, 41.87], [-0.69, 3.87, 41.87], [-4.52, 2.29, 40.98], [-3.79, 4.93, 40.98], [-1.76, 5.5, 40.8], [-5.15, 6.43, 40.31], [-8.14, 3.5, 40.28], [-1.82, 3.56, 39.52], [-4.04, 3.28, 39.21], [-5.61, 4.86, 39.01], [-6.24, 2.15, 38.77], [-7.34, 3.85, 38.4], [-3.58, 1.51, 37.97], [-4.37, 7.08, 37.91], [-1.21, 4.44, 37.63], [-3.42, 4.11, 37.33], [-4.84, 5.48, 36.58], [-6.57, 4.16, 36.49], [-3.45, 2.34, 36.06], [-5.41, 1.52, 35.96], [-6.25, 7.02, 35.9], [-3.66, 6.51, 34.98], [-4.5, 3.78, 34.92], [-6.46, 2.96, 34.82], [-8.07, 5.25, 34.39], [-5.07, 8.05, 34.3], [-1.75, 5.31, 33.54], [-3.95, 4.97, 33.25], [-5.54, 6.45, 32.98], [-6.33, 3.78, 32.9], [-7.32, 5.56, 32.48], [-3.66, 3.15, 32.11], [-9.05, 4.55, 31.88], [-5.87, 2.02, 31.66], [-3.34, 5.86, 31.36], [-6.51, 5.91, 30.6], [-4.76, 7.09, 30.57], [-3.4, 3.91, 30.08], [-1.37, 4.48, 29.9], [-5.39, 3.01, 29.9], [-4.49, 5.54, 29.04], [-8.47, 4.09, 29.06], [-6.46, 4.62, 28.88], [-5.07, 1.45, 28.34], [-3.25, 2.55, 28.45], [-6.59, 2.6, 27.54], [-3.86, 6.56, 27.35], [-0.75, 3.94, 27.13], [-6.29, 5.27, 26.81], [-2.48, 2.95, 26.59], [-3.5, 4.68, 26.42], [-4.23, 1.9, 26.21], [-5.95, 3.5, 25.74], [-8.18, 3.34, 25.04], [-5.04, 0.32, 25.02], [-1.89, 3.56, 24.59], [-3.25, 5.19, 24.45], [-4.7, 3.92, 24.17], [-6.08, 1.89, 24.23]], "relaxed_positions_A": [[-4.75, 2.74, 6.75], [-3.95, 1.27, 6.94], [-3.87, 4.17, 6.94], [-1.68, 2.78, 6.94], [-2.37, 1.37, 7.83], [-7.12, 4.11, 8.09], [-3.11, 0.09, 9.09], [-0.9, 1.37, 9.09], [-3.11, 2.65, 9.09], [-4.75, 2.74, 9.97], [-2.37, 1.37, 10.42], [-4.02, 4.0, 11.27], [-6.2, 2.74, 11.27], [-4.02, 1.48, 11.27], [-2.37, 4.11, 12.11], [-4.75, 2.74, 12.59], [-3.1, 2.85, 13.43], [-5.67, 4.11, 13.43], [-0.73, 1.26, 13.43], [-2.37, 1.37, 14.27], [-4.75, 0.0, 14.75], [-1.65, 2.63, 15.59], [-3.83, 1.37, 15.59], [-1.65, 0.11, 15.59], [-4.75, 2.74, 16.42], [-2.37, 1.37, 16.91], [-5.48, 1.48, 17.74], [-3.29, 2.74, 17.74], [-5.48, 4.0, 17.74], [-2.38, 4.1, 18.58], [-4.76, 2.75, 19.08], [-3.98, 1.26, 19.87], [-3.84, 4.14, 19.95], [-1.68, 2.87, 19.91], [-2.38, 1.32, 20.76], [-4.73, 8.21, 21.17], [-3.16, 0.08, 22.08], [-0.96, 1.36, 21.85], [-3.1, 2.7, 22.21], [-4.91, 2.8, 22.72], [-7.12, 6.86, 6.75], [-6.32, 5.38, 6.94], [-6.25, 0.06, 6.94], [-4.05, 6.89, 6.94], [-4.75, 5.48, 7.83], [-9.5, 8.23, 8.09], [-5.49, 4.2, 9.09], [-3.27, 5.48, 9.09], [-5.49, 6.76, 9.09], [-7.12, 6.85, 9.97], [-4.75, 5.48, 10.42], [-6.4, 8.11, 11.27], [-8.58, 6.85, 11.27], [-6.4, 5.6, 11.27], [-4.75, 8.23, 12.11], [-7.12, 6.85, 12.59], [-5.48, 6.97, 13.43], [-8.04, 8.23, 13.43], [-3.1, 5.37, 13.43], [-4.75, 5.48, 14.27], [-7.12, 4.11, 14.75], [-4.02, 6.74, 15.59], [-6.2, 5.48, 15.59], [-4.02, 4.22, 15.59], [-7.12, 6.85, 16.42], [-4.75, 5.48, 16.91], [-7.85, 5.6, 17.74], [-5.67, 6.85, 17.74], [-7.85, 8.11, 17.74], [-4.75, 0.01, 18.57], [-7.11, 6.87, 19.06], [-6.45, 5.39, 19.91], [-6.21, 0.01, 19.9], [-4.01, 6.92, 19.92], [-4.84, 5.48, 20.87], [-7.2, 4.08, 21.24], [-5.57, 4.18, 21.91], [-3.2, 5.46, 22.26], [-5.47, 6.81, 22.01], [-7.01, 6.84, 22.76], [-9.5, 2.74, 6.75], [-8.69, 1.27, 6.94], [-8.62, 4.17, 6.94], [-6.43, 2.78, 6.94], [-7.12, 1.37, 7.83], [-2.37, 4.11, 8.09], [-7.86, 0.09, 9.09], [-5.65, 1.37, 9.09], [-7.86, 2.65, 9.09], [-9.5, 2.74, 9.97], [-7.12, 1.37, 10.42], [-8.77, 4.0, 11.27], [-1.45, 2.74, 11.27], [-8.77, 1.48, 11.27], [-7.12, 4.11, 12.11], [-9.5, 2.74, 12.59], [-7.85, 2.85, 13.43], [-0.92, 4.11, 13.43], [-5.48, 1.26, 13.43], [-7.12, 1.37, 14.27], [-9.5, 0.0, 14.75], [-6.4, 2.63, 15.59], [-8.58, 1.37, 15.59], [-6.4, 0.11, 15.59], [0.0, 2.74, 16.42], [-7.12, 1.37, 16.91], [-0.73, 1.48, 17.74], [-8.04, 2.74, 17.74], [-0.73, 4.0, 17.74], [-7.12, 4.12, 18.59], [-0.0, 2.74, 19.11], [-8.71, 1.25, 19.91], [-8.63, 4.13, 19.99], [-6.44, 2.85, 19.86], [-7.05, 1.41, 20.85], [-9.47, 0.07, 21.15], [-7.94, 0.1, 22.3], [-5.54, 1.35, 21.94], [-7.81, 2.62, 22.12], [-1.48, 2.47, 23.11], [-2.37, 6.86, 6.75], [-1.57, 5.38, 6.94], [-1.5, 0.06, 6.94], [-8.8, 6.89, 6.94], [-9.5, 5.48, 7.83], [-4.75, 8.23, 8.09], [-0.74, 4.2, 9.09], [-8.02, 5.48, 9.09], [-0.74, 6.76, 9.09], [-2.37, 6.85, 9.97], [-0.0, 5.48, 10.42], [-1.65, 8.11, 11.27], [-3.83, 6.85, 11.27], [-1.65, 5.6, 11.27], [0.0, 8.23, 12.11], [-2.37, 6.85, 12.59], [-0.73, 6.97, 13.43], [-3.29, 8.23, 13.43], [-7.85, 5.37, 13.43], [0.0, 5.48, 14.27], [-2.37, 4.11, 14.75], [-8.77, 6.74, 15.59], [-1.45, 5.48, 15.59], [-8.77, 4.22, 15.59], [-2.37, 6.85, 16.42], [-9.5, 5.48, 16.91], [-3.1, 5.6, 17.74], [-0.92, 6.85, 17.74], [-3.1, 8.11, 17.74], [-9.49, 8.22, 18.56], [-2.38, 6.84, 19.05], [-1.64, 5.38, 19.97], [-1.46, 8.21, 19.84], [-8.72, 6.97, 19.92], [-9.48, 5.53, 20.82], [-2.4, 4.12, 21.19], [-0.86, 4.07, 22.29], [-8.01, 5.42, 22.31], [-0.62, 6.82, 21.92], [-2.21, 6.94, 22.5], [-8.5, 7.51, 46.83], [-0.19, 4.7, 46.98], [-6.71, 0.06, 46.44], [-7.89, 1.84, 46.27], [-0.2, 0.78, 45.93], [-1.74, 2.14, 45.66], [-8.8, 5.8, 45.43], [-0.84, 7.32, 44.86], [-6.41, 0.56, 44.47], [-2.62, 6.49, 44.35], [-3.66, 8.21, 44.13], [-9.15, 1.36, 43.79], [-1.3, 2.82, 43.53], [-8.19, 6.68, 43.36], [-1.89, 6.86, 42.47], [-0.07, 7.93, 42.5], [-3.48, 0.64, 42.05], [-1.44, 1.23, 41.84], [-5.45, 7.98, 41.84], [-9.29, 6.41, 40.95], [-8.55, 0.82, 40.95], [-6.53, 1.39, 40.78], [-0.42, 2.32, 40.28], [-3.41, 7.62, 40.26], [-6.59, 7.67, 39.49], [-8.81, 7.39, 39.19], [-0.88, 0.75, 38.98], [-1.51, 6.27, 38.75], [-2.61, 7.97, 38.37], [-8.35, 5.63, 37.95], [-9.14, 2.97, 37.89], [-5.98, 0.33, 37.6], [-8.18, 8.22, 37.3], [-0.11, 1.37, 36.55], [-1.84, 0.05, 36.47], [-8.22, 6.46, 36.03], [-0.68, 5.64, 35.94], [-1.52, 2.91, 35.88], [-8.43, 2.4, 34.95], [-9.26, 7.9, 34.89], [-1.73, 7.08, 34.8], [-3.34, 1.14, 34.36], [-0.34, 3.94, 34.27], [-6.51, 1.2, 33.52], [-8.71, 0.86, 33.23], [-0.81, 2.34, 32.95], [-1.6, 7.9, 32.88], [-2.58, 1.45, 32.45], [-8.43, 7.27, 32.08], [-4.31, 0.44, 31.85], [-1.14, 6.14, 31.64], [-8.1, 1.75, 31.34], [-1.78, 1.8, 30.57], [-0.03, 2.98, 30.54], [-8.17, 8.03, 30.05], [-6.14, 0.37, 29.88], [-0.65, 7.12, 29.87], [-9.2, 1.44, 28.97], [-3.74, 8.13, 28.95], [-1.7, 0.53, 28.84], [-0.38, 5.53, 28.35], [-8.2, 6.75, 28.22], [-1.69, 6.84, 27.42], [-8.78, 2.36, 27.1], [-5.65, 7.99, 27.05], [-1.4, 1.25, 26.82], [-7.35, 6.97, 26.38], [-8.26, 0.58, 25.9], [-9.03, 6.16, 25.62], [-0.87, 7.85, 25.58], [-3.79, 7.0, 25.22], [-9.39, 4.88, 24.03], [-6.62, 7.11, 24.46], [-8.1, 1.59, 23.85], [-0.59, 1.33, 24.24], [-1.64, 6.39, 24.15], [-3.75, 3.4, 46.83], [-4.94, 0.59, 46.98], [-1.96, 4.17, 46.44], [-3.14, 5.95, 46.27], [-4.95, 4.89, 45.93], [-6.49, 6.25, 45.66], [-4.05, 1.68, 45.43], [-5.59, 3.21, 44.86], [-1.66, 4.67, 44.47], [-7.37, 2.38, 44.35], [-8.41, 4.09, 44.13], [-4.4, 5.47, 43.79], [-6.04, 6.93, 43.53], [-3.45, 2.57, 43.36], [-6.64, 2.74, 42.47], [-4.82, 3.82, 42.5], [-8.23, 4.76, 42.05], [-6.19, 5.34, 41.84], [-0.7, 3.87, 41.84], [-4.54, 2.3, 40.95], [-3.8, 4.93, 40.95], [-1.78, 5.51, 40.78], [-5.16, 6.44, 40.28], [-8.16, 3.51, 40.26], [-1.84, 3.56, 39.49], [-4.06, 3.28, 39.19], [-5.63, 4.86, 38.98], [-6.25, 2.15, 38.75], [-7.36, 3.86, 38.37], [-3.6, 1.52, 37.95], [-4.39, 7.08, 37.89], [-1.23, 4.45, 37.6], [-3.43, 4.11, 37.3], [-4.86, 5.48, 36.55], [-6.59, 4.17, 36.47], [-3.47, 2.35, 36.03], [-5.43, 1.53, 35.94], [-6.27, 7.02, 35.88], [-3.68, 6.51, 34.95], [-4.51, 3.78, 34.89], [-6.48, 2.96, 34.8], [-8.09, 5.25, 34.36], [-5.09, 8.05, 34.27], [-1.76, 5.31, 33.52], [-3.96, 4.97, 33.23], [-5.55, 6.45, 32.95], [-6.35, 3.79, 32.88], [-7.33, 5.56, 32.45], [-3.68, 3.16, 32.08], [-9.06, 4.55, 31.85], [-5.88, 2.02, 31.64], [-3.35, 5.86, 31.34], [-6.53, 5.91, 30.57], [-4.78, 7.09, 30.54], [-3.42, 3.92, 30.05], [-1.39, 4.48, 29.88], [-5.4, 3.01, 29.87], [-4.51, 5.55, 29.02], [-8.48, 4.11, 29.08], [-6.48, 4.61, 28.85], [-5.08, 1.44, 28.29], [-3.27, 2.55, 28.44], [-6.61, 2.59, 27.52], [-3.89, 6.55, 27.32], [-0.77, 3.9, 27.15], [-6.3, 5.27, 26.8], [-2.5, 2.94, 26.56], [-3.51, 4.67, 26.42], [-4.24, 1.85, 26.21], [-6.01, 3.5, 25.7], [-8.21, 3.34, 25.04], [-5.05, 0.3, 24.96], [-1.92, 3.54, 24.59], [-3.26, 5.16, 24.43], [-4.69, 3.86, 24.18], [-6.14, 1.86, 24.27]], "largest_force_eV_per_A": 0.034}, "notes_on_the_results": {"warnings": ["The joined cell has rearranged, moving an atom of Al in Al₂O₃ by 1.5 Å, and another search could end elsewhere."]}, "run_times": ["structure search with the learned potential PET-MAD and D3 (312 atoms): 1,300 s on 16 vCPUs (Intel Xeon).", "r²SCAN+rVV10 potentials and edges of a bulk crystal in our DFT code, 2 runs (10 to 38 atoms): 8 to 14 s each on 16 vCPUs (AMD EPYC).", "HSE06 band edges of a bulk crystal in our DFT code (10 atoms): 20 s on 16 vCPUs (Intel Xeon).", "HSE06 band edges of a bulk crystal in our DFT code (38 atoms): 17 s on 60 vCPUs (AMD EPYC).", "r²SCAN+rVV10 relaxation of a slab in our DFT code, 7 runs (152 to 312 atoms): 101 to 1,198 s each on 16 vCPUs (AMD EPYC).", "r²SCAN+rVV10 single point of a slab in our DFT code, 7 runs (152 to 312 atoms): 67 to 423 s each on 16 vCPUs (AMD EPYC, Intel Xeon)."]}